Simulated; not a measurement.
{"series": "The 180° wall on (21-30), an IDB* with a kink every 2½ cells, whose step moves those kinks, in bulk ZnSe that is strained across its polar axis", "what_changes": "the biaxial strain", "about": "These values are gathered from the members' own records, and the series may have further members that aren't given here. A pair of members is compared in the methods that have both. The methods disagree on it if two put it in opposite orders, each by more than any stated margin, and it's otherwise too close to tell if one is within that margin. Signs are counted likewise. A percentage is null where the mean size is within the margin. Agreement between methods doesn't show that they're right.", "quantities": [{"quantity": "the wall's energy, in mJ/m²", "methods_and_checks": ["Plane-wave PAW DFT at 0 K in the DFT code. r²SCAN+rVV10, r²SCAN and PBEsol each have their own structures, and the LDA and HSE06 are single points on the first's, scaled to their own lattices. No directly measured wall energy was found to check these against."], "members": [{"member": "−3%", "r²SCAN+rVV10": 218.1, "r²SCAN": 196.5, "PBEsol": 195.2, "LDA": 222.0, "HSE06": 179.5}, {"member": "0%", "r²SCAN+rVV10": 172.6, "r²SCAN": 155.2, "PBEsol": 154.9, "LDA": 177.5, "HSE06": 141.8}, {"member": "+3%", "r²SCAN+rVV10": 130.8, "r²SCAN": 117.1, "PBEsol": 116.7, "LDA": 135.0, "HSE06": 106.9}], "agreement": {"margin": 2.0, "all methods": {"on_each_member's_sign": {"agree": 3, "disagree": 0}, "on_each_pair's_order": {"agree": 3, "disagree": 0}}, "r²SCAN against r²SCAN+rVV10": {"on_each_member's_sign": {"agree": 3, "disagree": 0}, "on_each_pair's_order": {"agree": 3, "disagree": 0}, "mean_difference": -17.6, "mean_absolute_difference_as_percent_of_the_mean_size": 10.1, "mean_absolute_difference_in_changes_between_members_as_percent_of_their_mean_size": 9.0}, "PBEsol against r²SCAN+rVV10": {"on_each_member's_sign": {"agree": 3, "disagree": 0}, "on_each_pair's_order": {"agree": 3, "disagree": 0}, "mean_difference": -18.2, "mean_absolute_difference_as_percent_of_the_mean_size": 10.5, "mean_absolute_difference_in_changes_between_members_as_percent_of_their_mean_size": 10.1}, "LDA against r²SCAN+rVV10": {"on_each_member's_sign": {"agree": 3, "disagree": 0}, "on_each_pair's_order": {"agree": 3, "disagree": 0}, "mean_difference": 4.33, "mean_absolute_difference_as_percent_of_the_mean_size": 2.5, "mean_absolute_difference_in_changes_between_members_as_percent_of_their_mean_size": 1.1}, "HSE06 against r²SCAN+rVV10": {"on_each_member's_sign": {"agree": 3, "disagree": 0}, "on_each_pair's_order": {"agree": 3, "disagree": 0}, "mean_difference": -31.1, "mean_absolute_difference_as_percent_of_the_mean_size": 17.9, "mean_absolute_difference_in_changes_between_members_as_percent_of_their_mean_size": 16.8}}}, {"quantity": "the barrier to one step of the whole wall, in mJ/m²", "methods_and_checks": ["Plane-wave PAW DFT at 0 K in the DFT code. r²SCAN+rVV10, r²SCAN and PBEsol each have their own structures, and the LDA and HSE06 are single points on the first's, scaled to their own lattices. These barriers are for a periodic cell, and none has been checked against a measurement. In AlN eight defects' effects on one changed by 100% of their mean size, on average, in a cell of twice the area."], "members": [{"member": "−3%", "r²SCAN+rVV10": 98.3, "r²SCAN": 97.3, "PBEsol": 102.0, "LDA": 110.0, "HSE06": 95.6}, {"member": "0%", "r²SCAN+rVV10": 81.9, "r²SCAN": 80.7, "PBEsol": 84.4, "LDA": 90.9, "HSE06": 78.5}, {"member": "+3%", "r²SCAN+rVV10": 70.1, "r²SCAN": 70.1, "PBEsol": 71.7, "LDA": 76.7, "HSE06": 68.2}], "agreement": {"margin": 2.0, "all methods": {"on_each_member's_sign": {"agree": 3, "disagree": 0}, "on_each_pair's_order": {"agree": 3, "disagree": 0}}, "r²SCAN against r²SCAN+rVV10": {"on_each_member's_sign": {"agree": 3, "disagree": 0}, "on_each_pair's_order": {"agree": 3, "disagree": 0}, "mean_difference": -0.733, "mean_absolute_difference_as_percent_of_the_mean_size": 0.9, "mean_absolute_difference_in_changes_between_members_as_percent_of_their_mean_size": 4.3}, "PBEsol against r²SCAN+rVV10": {"on_each_member's_sign": {"agree": 3, "disagree": 0}, "on_each_pair's_order": {"agree": 3, "disagree": 0}, "mean_difference": 2.6, "mean_absolute_difference_as_percent_of_the_mean_size": 3.1, "mean_absolute_difference_in_changes_between_members_as_percent_of_their_mean_size": 7.4}, "LDA against r²SCAN+rVV10": {"on_each_member's_sign": {"agree": 3, "disagree": 0}, "on_each_pair's_order": {"agree": 3, "disagree": 0}, "mean_difference": 9.1, "mean_absolute_difference_as_percent_of_the_mean_size": 10.9, "mean_absolute_difference_in_changes_between_members_as_percent_of_their_mean_size": 18.1}, "HSE06 against r²SCAN+rVV10": {"on_each_member's_sign": {"agree": 3, "disagree": 0}, "on_each_pair's_order": {"agree": 3, "disagree": 0}, "mean_difference": -2.67, "mean_absolute_difference_as_percent_of_the_mean_size": 3.2, "mean_absolute_difference_in_changes_between_members_as_percent_of_their_mean_size": 5.3}}}]}